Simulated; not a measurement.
{"property": "local vibrational modes of a defect", "host": "silicon", "formula": "Si", "defect": "Sb on a site of Si paired with an interstitial N", "symbol": "Sb_Si–N_i", "charge": "+1", "space_group_of_the_host": "Fd-3m", "series": ["Local modes of an interstitial N paired with another defect, in silicon", "Local modes of Sb_Si–N_i in silicon, by charge", "Local modes of Sb_Si–N_i(+1) across hosts"], "method": "Every value is calculated by DFT, and not measured, in the plane-wave PAW program VASP 6.6.1, and is in the meta-GGA r²SCAN unless it's under another method's name. The cell has 216 sites, on the lattice of r²SCAN in our DFT code, with one mean-value k-point, a cutoff of 500 eV and the PAW files N_GW_new, Sb_GW and Si. Its charge has a uniform background, and its forces no correction for that. Each run began with a rough one in PBEsol, from neutral atoms, whose mismatch in charge can set off a BRMIX warning there. The form and spin that it starts from were the lowest at this charge in HSE06, in a search of many sites, shapes and spins in our DFT code, on an earlier build, in which this charge is stable for some Fermi levels. That leaves out states whose carrier spreads into the host's bands. Such a search misses a lower form in about 4% of cases. r²SCAN relaxed that start, and moved the light atom (N#1) by ±0.02 Å along three axes. The other force constants began as the perfect supercell's in r²SCAN, with guessed springs for new bonds. Those that a local mode needs were then calculated, by further moves along it, until at least 95% of it lay along calculated moves. That analysis is by our own code. To compare methods, r²SCAN, the screened hybrid HSE06 and the GGAs PBEsol and RPBE were each set to relax the defect in a cell of 64 sites with one k-point, and to move it there along the highest of those modes, up to three (only the highest of a degenerate set), allowing for a small change in their shape. All keep that one lattice. Each method's own would change its values. There is no dispersion term, spin–orbit coupling, temperature or zero-point expansion of the lattice.", "lab_check": "For modes of heavier atoms, r²SCAN passed a check against 45 measured lines in semiconductors, with none in an oxide. It found no mode for one. Its harmonic values of the rest were 2.0% off on average and 9% at worst, and its changes between defects in one host were 8% off, with the right sign in 269 of the 270 that were over 3%. HSE06 was about 2% off, and PBEsol and RPBE 3 to 4% too low. Over both H and heavier atoms, 45 isotope shifts were 4.6% off. Most of the measured lines were read in abstracts, reviews and tables, and no mode in a gap of the host's bands was among them.", "known_error": "In four defects in silicon, a 2×2×2 k-mesh changed the local modes in this cell by at most 1.3%. But it changed the two of H beside Pt by 6% and 25%, and H beside Ag didn't converge on it, so a defect with a deep level and a soft bond can be much further off. Harder PAW files at 950 eV changed 115 defects' modes by 0.5% on average and 7% at most. Moving every atom changed three defects' by at most 0.2%. A mode near a band's edge can count as local in one cell and not in another, and one can be missed if it's weakly localised, above all in a gap, or if it lies mostly on a displaced neighbour. Under 1,000 cm⁻¹ HSE06's values, which come from its forces, are now and then rough. ", "definitions": "A local mode here lies outside the perfect crystal's phonon bands (over 1% above their top, or in a gap and 2.5% clear of them), and has at least 30% of its kinetic energy on the light atoms and their neighbours. The defect's other atoms may have modes of their own, which are given apart, and only where they were calculated and lie over 2% above the bands. The point group is that of the atoms within about 3 Å of the defect, to 0.05 Å. Modes that it makes degenerate are given as one, at their mean, since the cell's shape and its k-points can split them, and can lower the point group too. Wavenumbers are harmonic unless they're called anharmonic, and are for each element's commonest isotope. Whether a mode shows in infrared absorption or Raman scattering isn't calculated. A light atom's force constants and own wavenumbers are with every other atom held, along its three principal axes, and aren't lines of a spectrum. Its quartiles are those of the wavenumbers among which its kinetic energy along that axis is shared once all atoms move. Inside the host's bands these are rough, since they rest mostly on the perfect crystal's force constants, and are no sharp lines. A small v is a vacancy.", "structure_in_r²SCAN": {"shape": "One N lies between the sites, with 3 Si at 1.73 to 1.77 Å. One Sb lies on a 4-fold site of Si, with 4 Si at 2.58 to 2.68 Å. Those two atoms are 3.81 Å apart.", "point_group": "Cs", "atoms_Å": {"N#1": "0.000 0.000 0.000", "Si#2": "1.683 0.279 0.287", "Si#3": "-0.683 1.128 1.136", "Si#4": "-0.525 -1.194 -1.191", "Sb#5": "1.019 2.597 2.594"}, "largest_force_left_eV/Å": 0.006}, "electrons_in_r²SCAN": {"net_spin_μB": 1, "moments_in_the_atoms'_spheres_μB": {"Si#2": 0.17}, "least_gap_within_one_spin_at_the_k_point_eV": 0.82, "energies_of_other_net_spins_above_it_unrelaxed_with_64_sites_and_one_k_point_eV": {"3 μB": 1.3}}, "top_of_the_host's_phonon_bands_in_r²SCAN": "519 cm⁻¹, from the force constants of a perfect cell of 216 sites.", "local_modes": [{"r²SCAN_wavenumber_cm⁻¹": 898, "degeneracy": 1, "lies": "73% above the host's phonon bands", "shares_of_its_kinetic_energy": {"N#1": 0.77, "Si#2": 0.08, "Si#3": 0.08, "Si#4": 0.06}, "moves_for_a_longest_of_1": {"N#1": "0.40 0.65 0.65", "Si#2": "-0.23 -0.03 -0.03", "Si#3": "0.10 -0.14 -0.15", "Si#4": "-0.06 -0.14 -0.13"}, "changes_of_bonds_with_those_moves": {"N#1–Si#2": -0.84, "N#1–Si#3": -0.91, "N#1–Si#4": 1.2}, "direction_of_N#1's_move": "12° from a ⟨111⟩ direction", "isotopes_in_r²SCAN": [{"change": "¹⁵N in place of ¹⁴N at N#1", "wavenumber_cm⁻¹": 875, "shift_cm⁻¹": -23.2}], "by_method_with_64_sites_and_one_k_point_cm⁻¹": {"r²SCAN": 930, "HSE06": 935, "PBEsol": 906, "RPBE": 903}, "methods'_range_as_%_of_their_mean": 3.5}, {"r²SCAN_wavenumber_cm⁻¹": 802, "degeneracy": 1, "lies": "54% above the host's phonon bands", "shares_of_its_kinetic_energy": {"N#1": 0.73, "Si#2": 0.17, "Si#3": 0.09}, "moves_for_a_longest_of_1": {"N#1": "-0.91 0.30 0.30", "Si#2": "0.34 0.04 0.04", "Si#3": "0.13 -0.14 -0.15", "Si#4": "0.00 -0.05 -0.05"}, "changes_of_bonds_with_those_moves": {"N#1–Si#2": 1.13, "N#1–Si#3": -0.98, "N#1–Si#4": 0.2}, "direction_of_N#1's_move": "25° from a ⟨100⟩ direction", "isotopes_in_r²SCAN": [{"change": "¹⁵N in place of ¹⁴N at N#1", "wavenumber_cm⁻¹": 782, "shift_cm⁻¹": -19.7}], "by_method_with_64_sites_and_one_k_point_cm⁻¹": {"r²SCAN": 781, "HSE06": 800, "PBEsol": 769, "RPBE": 760}, "methods'_range_as_%_of_their_mean": 5.2}], "light_atoms_in_r²SCAN": [{"atom": "N#1", "neighbours_Å": {"Si#2": 1.73, "Si#3": 1.741, "Si#4": 1.766}, "principal_axes": [{"axis": "-0.35 -0.66 -0.66", "force_constant_eV/Å²": 32.7, "own_wavenumber_cm⁻¹": 797, "quartiles_cm⁻¹": [900, 900, 900]}, {"axis": "-0.93 0.25 0.25", "force_constant_eV/Å²": 25.2, "own_wavenumber_cm⁻¹": 700, "quartiles_cm⁻¹": [450, 800, 800]}, {"axis": "0.00 -0.71 0.71", "force_constant_eV/Å²": 3.65, "own_wavenumber_cm⁻¹": 266, "quartiles_cm⁻¹": [220, 270, 310]}]}], "bonds_by_method_with_64_sites_and_one_k_point_Å": {"mean from N#1 to Si#2, Si#3 and Si#4": {"r²SCAN": 1.739, "HSE06": 1.738, "PBEsol": 1.747, "RPBE": 1.751}}, "host_crystal": {"primitive_cell_Å": ["0.0000 2.7221 -2.7221", "-2.7221 -2.7221 0.0000", "0.0000 2.7221 2.7221"], "supercell_matrices": {"216 sites": [[-3, -6, -3], [-3, 0, 3], [-3, 0, -3]], "64 sites": [[-2, -4, -2], [-2, 0, 2], [-2, 0, -2]]}}, "run_times": ["r²SCAN relaxation, force constants and local modes, in VASP, in the main cell (217 atoms): 4,741 s on 32 vCPUs (AMD EPYC).", "r²SCAN relaxation and displacements, in VASP, in the small cell (65 atoms): 697 s on 16 vCPUs (AMD EPYC).", "HSE06 relaxation and displacements, in VASP, in the small cell (65 atoms): 1,291 s on 32 vCPUs (AMD EPYC).", "PBEsol relaxation and displacements, in VASP, in the small cell (65 atoms): 303 s on 16 vCPUs (Intel Xeon).", "RPBE relaxation and displacements, in VASP, in the small cell (65 atoms): 310 s on 16 vCPUs (AMD EPYC).", "r²SCAN single point at another spin, in VASP, in the small cell (65 atoms): 83 s on 16 vCPUs (AMD EPYC)."]}